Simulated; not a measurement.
{"formula": "Hf2V3Ga4", "space_group": "P2_1/c", "property": "magnetic ground state among collinear orders", "method": {"name": "r²SCAN", "program": "dft", "known_error": "On metals of V to Ni other than oxides and halides in our tests, it told rightly whether a magnet has a net moment or is an antiferromagnet in 82 of 96, made strong magnets' net moments 14% too large on average, and gave moments to 13 of 22 that have no magnetic order. Its competing phases and elements may have used any of our builds. Put on one zero, their energies agreed within 0.13 meV per atom in nine of ten, but about one magnetic run in fifty ended in another state."}, "notes": ["The moments are spins alone, and a site's is that within a sphere whose radius is about 0.4 of its atom's shortest bond.", "A label such as V1 counts that element's sites, in the structure's order.", "The values with spin–orbit coupling rest on a further run, with no atom moved and the spins started along c. All the others leave it out.", "Moments that are too large can reverse the polarisation's sign, as they do in iron.", "In our tests r²SCAN made most magnetic metals' net moments too large, a few by over half. A weak moment can be several times too large, and even a large one may not be real.", "r²SCAN's large moments on V made several metals' volumes over 5% too large in our tests."], "caution": "Some of these results are doubtful; see the notes after them.", "structure": {"cell": {"a": 6.821, "b": 6.78, "c": 6.704, "beta": 110.15}, "sites": [["Hf", "4e", 0.3125, 0.1635, 0.438], ["V", "2a", 0, 0, 0], ["V", "4e", 0.2471, 0.681, 0.2541], ["Ga", "4e", 0.0125, 0.1315, 0.6339], ["Ga", "4e", 0.4184, 0.5374, 0.6398]], "relaxed_in": "r²SCAN", "starting_structure": "a guess, made by putting other elements into another crystal's structure, and relaxing or resizing it with learned potentials"}, "values": {"magnetic_order": "ferrimagnetic", "kind_of_order_is_decided_in_this_method": true, "net_moment_μB_per_formula_unit": 0.94, "magnetisation_T": 0.075, "site_moments_μB": {"Hf": -0.12, "V1": -1.61, "V2": 1.45}, "spin_polarisation_at_fermi_level_percent": -45, "with_spin_orbit": {"sizes_of_spin_moments_μB": {"V": {"from": 1.45, "to": 1.61}}, "net_spin_moment_μB_per_formula_unit": 0.94}, "without_it_on_the_same_k_points": {"sizes_of_spin_moments_μB": {"V": {"from": 1.45, "to": 1.61}}, "net_spin_moment_μB_per_formula_unit": 0.94}, "list_of_orders": [{"order": "the ground state's order (spins opposed in all of the V1–V2 pairs at 2.86 Å, all at 2.97 Å and none of the V2–V2 pairs at 4.57 Å)", "energy_meV_per_magnetic_atom": -69}, {"order": "spins opposed in all of the V1–V2 pairs at 2.86 Å, all at 2.97 Å and all of the V2–V2 pairs at 4.57 Å", "energy_meV_per_magnetic_atom": -36}, {"order": "spins opposed in all of the V1–V2 pairs at 2.86 Å, none at 2.97 Å and all of the V2–V2 pairs at 4.57 Å (1.0 μB on V)", "energy_meV_per_magnetic_atom": -21}, {"order": "no moments", "energy_meV_per_magnetic_atom": 0}]}, "ground_state": {"method": "r²SCAN", "program": "dft", "energy_above_hull_meV_per_atom": 0}, "notes_on_the_results": {"notes": ["By their coarse meshes of k-points, the list's energies can be several meV off.", "The polarisation is averaged over about 0.1 eV, and is negative since it favours the minority spin.", "Spins are opposed in all of the V1–V2 pairs at 2.91 Å and in all at 3.00 Å. Only some starts reach its moments, and DFT often gives such a metal moments that the real one lacks, so this one's may not be real.", "This is the lowest state found from 19 collinear starts. The list's distances and energies, per V, are from rougher runs with fewer k-points, on the structure relaxed from parallel spins. With the two compared states relaxed and with the full k-points, this state lies 85 meV per V below the state without moments. The list leaves out further states, from −17.6 up."]}}